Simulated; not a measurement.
{"formula": "La7Pt2Zn", "space_group": "P4/mbm", "property": "Bader charges", "method": {"name": "r²SCAN, with Bader's analysis of the density", "program": "our DFT code", "known_error": "In our tests on over 100 crystals, our DFT code's and VASP's mean charges of an element differed by 0.01 e in the median, and by about 0.3 e at most, in perchlorates, where our DFT code's match a calculation with all the electrons."}, "notes": ["Sites are numbered by element in the order of the structure's list, and are given only where an element's atoms differ by 0.05 e or more.", "A Bader charge is not an oxidation state: in a salt it's usually smaller, and in an alloy it also counts how the atoms share the space.", "Our own script averages the atoms' charges, and gives any maximum of the density on a bond between two like atoms of a non-metal or metalloid to those atoms.", "Electrons between the atoms, as in an electride, count as an atom's unless the density has a maximum there.", "The values leave out spin–orbit coupling."], "values": {"mean_charges_e": {"La": 0.79, "Pt": -2.02, "Zn": -1.52}, "charges_of_unlike_sites_e": {"La1": 0.98, "La2": 0.49, "La3": 0.9}, "mean_basin_volumes_Å3": {"La": 29.7, "Pt": 33.1, "Zn": 32.8}}, "structure": {"cell": {"a": 12.508, "c": 3.926}, "sites": [["La", "2c", 0, 0.5, 0.5], ["La", "4g", 0.1815, 0.6815, 0], ["La", "8j", 0.0569, 0.2011, 0.5], ["Pt", "4g", 0.3669, 0.8669, 0], ["Zn", "2a", 0, 0, 0]], "relaxed_in": "r²SCAN", "starting_structure": "a guess, made by putting other elements into another crystal's structure, and relaxing or resizing it with learned potentials"}, "ground_state": {"method": "r²SCAN", "program": "our DFT code", "energy_above_hull_meV_per_atom": 5, "magnetic_order": "none"}, "run_times": {"this_property": ["Our DFT code, r²SCAN single point with Bader charges (20 atoms, 144 k-points): 32 s on 16 vCPUs (Intel Xeon)."]}}